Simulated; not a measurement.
{"series": "Reactions of MoCp2 in the gas: oxidative addition", "what_changes": "the other molecule", "about": "These values are gathered from the members' own records, and the series may have further members that aren't given here. A pair of members is compared in the methods that have both. The methods disagree on it if two put it in opposite orders, each by more than any stated margin, and it's otherwise too close to tell if one is within that margin. Signs are counted likewise. A percentage is null where the mean size is within the margin. Agreement between methods doesn't show that they're right.", "quantities": [{"quantity": "the reaction's enthalpy at 298 K, in kJ/mol", "methods_and_checks": ["Single points in def2-TZVPD in PySCF, on ωB97X-D3(BJ) structures (or in a few cases ωB97X-V's) that the learned potential OrbMol-v2 proposed, with harmonic thermal terms. Each is one reaction of free molecules in the gas, which was listed by rule, and the pair may react faster in another way. Against measurements on small molecules, ωB97M-V missed three of our five marks. Its reaction enthalpies are off by 7 kJ/mol on average (8%) in 27 cases with no transition metal, which passed, and by 20 (24%) in 14 with one, which missed. Its 16 rates of abstraction are off threefold on average, which passed. Its 12 other rates are off twentyfold, and their changes between like cases by 106%, which missed. The worst are its only two of transition metals: Ti(NMe2)4 with NH3 is ten million times too slow, for no known reason, and Fe(CO)4 with H2, which changes spin, 20,000 times too fast. Its 20 activation energies are off by 7 kJ/mol (42%), which missed. In that order CCSD(T), which lacks that Ti case, is off by 6%, 16%, elevenfold, eightfold and 21%. Four more cases have no calculated rate. Nearly all the rates are of silanes and germanes, and none is of Mo, W, Ru, Rh or Ir, nor of an exchange between centres, a silylation, an addition to an oxo or a transfer of O."], "members": [{"member": "MoCp2 + CH3CH2I → Mo(C2H5)Cp2I (Cp is cyclopentadienyl, C5H5) (MoCp2 as a triplet)", "note": "Its own record has doubts.", "ωB97M-V": -147.7, "PW6B95-D3(BJ)": -166.1, "PBE0-D3(BJ)": -152.5, "r²SCAN-D4": -158.2}, {"member": "MoCp2 + CH3OH → MoH(CH3O)Cp2 (Cp is cyclopentadienyl, C5H5) (MoCp2 as a triplet)", "note": "Its own record has doubts.", "ωB97M-V": -76.9, "PW6B95-D3(BJ)": -88.8, "PBE0-D3(BJ)": -80.7, "r²SCAN-D4": -108.3}, {"member": "MoCp2 + CH4 → MoH(CH3)Cp2 (Cp is cyclopentadienyl, C5H5) (MoCp2 as a triplet)", "note": "Its own record has doubts.", "ωB97M-V": -9.2, "PW6B95-D3(BJ)": -17.2, "PBE0-D3(BJ)": -14.7, "r²SCAN-D4": -25.0}, {"member": "MoCp2 + Cl2 → MoCp2Cl2 (Cp is cyclopentadienyl, C5H5) (MoCp2 as a triplet)", "ωB97M-V": -373.8, "PW6B95-D3(BJ)": -387.8, "PBE0-D3(BJ)": -374.4, "r²SCAN-D4": -395.7}, {"member": "MoCp2 + GeH4 → MoH(GeH3)Cp2 (Cp is cyclopentadienyl, C5H5) (MoCp2 as a triplet)", "note": "Its own record has doubts.", "ωB97M-V": -140.1, "PW6B95-D3(BJ)": -153.4, "PBE0-D3(BJ)": -151.2, "r²SCAN-D4": -149.9}, {"member": "MoCp2 + H2 → MoH2Cp2 (Cp is cyclopentadienyl, C5H5) (MoCp2 as a triplet)", "note": "Its own record has doubts.", "ωB97M-V": -106.0, "PW6B95-D3(BJ)": -112.7, "PBE0-D3(BJ)": -114.5, "r²SCAN-D4": -119.7}, {"member": "MoCp2 + H2O → MoHCp2(OH) (Cp is cyclopentadienyl, C5H5) (MoCp2 as a triplet)", "note": "Its own record has doubts.", "ωB97M-V": -63.8, "PW6B95-D3(BJ)": -76.1, "PBE0-D3(BJ)": -67.3, "r²SCAN-D4": -93.9}, {"member": "MoCp2 + HBr → MoHCp2Br (Cp is cyclopentadienyl, C5H5) (MoCp2 as a triplet)", "note": "Its own record has doubts.", "ωB97M-V": -171.0, "PW6B95-D3(BJ)": -185.8, "PBE0-D3(BJ)": -179.6, "r²SCAN-D4": -188.2}, {"member": "MoCp2 + HI → MoHCp2I (Cp is cyclopentadienyl, C5H5) (MoCp2 as a triplet)", "ωB97M-V": -178.9, "PW6B95-D3(BJ)": -195.8, "PBE0-D3(BJ)": -190.9, "r²SCAN-D4": -193.5}, {"member": "MoCp2 + N2H4 → Mo(NH2)2Cp2 (Cp is cyclopentadienyl, C5H5) (MoCp2 as a triplet)", "ωB97M-V": -151.7, "PW6B95-D3(BJ)": -167.2, "PBE0-D3(BJ)": -153.1, "r²SCAN-D4": -188.4}, {"member": "MoCp2 + NH3 → MoH(NH2)Cp2 (Cp is cyclopentadienyl, C5H5) (MoCp2 as a triplet)", "note": "Its own record has doubts.", "ωB97M-V": -28.6, "PW6B95-D3(BJ)": -40.1, "PBE0-D3(BJ)": -34.7, "r²SCAN-D4": -52.8}, {"member": "MoCp2 + Si2H6 → Mo(SiH3)2Cp2 (Cp is cyclopentadienyl, C5H5) (MoCp2 as a triplet)", "note": "Its own record has doubts.", "ωB97M-V": -175.4, "PW6B95-D3(BJ)": -191.1, "PBE0-D3(BJ)": -180.5, "r²SCAN-D4": -169.8}, {"member": "MoCp2 + SiH2Cl2 → Mo(SiH2Cl)Cp2Cl (Cp is cyclopentadienyl, C5H5) (MoCp2 as a triplet)", "note": "Its own record has doubts.", "ωB97M-V": -125.1, "PW6B95-D3(BJ)": -146.1, "PBE0-D3(BJ)": -136.7, "r²SCAN-D4": -132.2}, {"member": "MoCp2 + SiH2Cl2 → MoH(SiHCl2)Cp2 (Cp is cyclopentadienyl, C5H5) (MoCp2 as a triplet)", "note": "Its own record has doubts.", "ωB97M-V": -174.9, "PW6B95-D3(BJ)": -188.6, "PBE0-D3(BJ)": -186.5, "r²SCAN-D4": -180.2}, {"member": "MoCp2 + SiH4 → MoH(SiH3)Cp2 (Cp is cyclopentadienyl, C5H5) (MoCp2 as a triplet)", "note": "Its own record has doubts.", "ωB97M-V": -132.5, "PW6B95-D3(BJ)": -146.1, "PBE0-D3(BJ)": -146.0, "r²SCAN-D4": -142.5}], "agreement": {"margin": 4.0, "all methods": {"on_each_member's_sign": {"agree": 15, "disagree": 0}, "on_each_pair's_order": {"agree": 93, "disagree": 4, "too_close_to_tell": 8}}, "PW6B95-D3(BJ) against ωB97M-V": {"on_each_member's_sign": {"agree": 15, "disagree": 0}, "on_each_pair's_order": {"agree": 99, "disagree": 0, "too_close_to_tell": 6}, "mean_difference": -13.8, "mean_absolute_difference_as_percent_of_the_mean_size": 10.1, "mean_absolute_difference_in_changes_between_members_as_percent_of_their_mean_size": 4.7}, "PBE0-D3(BJ) against ωB97M-V": {"on_each_member's_sign": {"agree": 15, "disagree": 0}, "on_each_pair's_order": {"agree": 97, "disagree": 0, "too_close_to_tell": 8}, "mean_difference": -7.18, "mean_absolute_difference_as_percent_of_the_mean_size": 5.2, "mean_absolute_difference_in_changes_between_members_as_percent_of_their_mean_size": 5.5}, "r²SCAN-D4 against ωB97M-V": {"on_each_member's_sign": {"agree": 15, "disagree": 0}, "on_each_pair's_order": {"agree": 96, "disagree": 3, "too_close_to_tell": 6}, "mean_difference": -16.2, "mean_absolute_difference_as_percent_of_the_mean_size": 12.4, "mean_absolute_difference_in_changes_between_members_as_percent_of_their_mean_size": 14.5}}}, {"quantity": "the enthalpy of the fastest path's highest saddle over the free reactants at 298 K, in kJ/mol", "methods_and_checks": ["Single points in def2-TZVPD in PySCF, on ωB97X-D3(BJ) structures (or in a few cases ωB97X-V's) that the learned potential OrbMol-v2 proposed, with harmonic thermal terms. Each is one reaction of free molecules in the gas, which was listed by rule, and the pair may react faster in another way. Against measurements on small molecules, ωB97M-V missed three of our five marks. Its reaction enthalpies are off by 7 kJ/mol on average (8%) in 27 cases with no transition metal, which passed, and by 20 (24%) in 14 with one, which missed. Its 16 rates of abstraction are off threefold on average, which passed. Its 12 other rates are off twentyfold, and their changes between like cases by 106%, which missed. The worst are its only two of transition metals: Ti(NMe2)4 with NH3 is ten million times too slow, for no known reason, and Fe(CO)4 with H2, which changes spin, 20,000 times too fast. Its 20 activation energies are off by 7 kJ/mol (42%), which missed. In that order CCSD(T), which lacks that Ti case, is off by 6%, 16%, elevenfold, eightfold and 21%. Four more cases have no calculated rate. Nearly all the rates are of silanes and germanes, and none is of Mo, W, Ru, Rh or Ir, nor of an exchange between centres, a silylation, an addition to an oxo or a transfer of O."], "members": [{"member": "MoCp2 + CH3OH → MoH(CH3O)Cp2 (Cp is cyclopentadienyl, C5H5) (MoCp2 as a triplet)", "note": "Its own record has doubts.", "ωB97M-V": 55.0, "PW6B95-D3(BJ)": 39.5, "PBE0-D3(BJ)": 46.7, "r²SCAN-D4": 24.5}, {"member": "MoCp2 + CH4 → MoH(CH3)Cp2 (Cp is cyclopentadienyl, C5H5) (MoCp2 as a triplet)", "note": "Its own record has doubts.", "ωB97M-V": 62.6, "PW6B95-D3(BJ)": 50.9, "PBE0-D3(BJ)": 51.8, "r²SCAN-D4": 47.9}, {"member": "MoCp2 + GeH4 → MoH(GeH3)Cp2 (Cp is cyclopentadienyl, C5H5) (MoCp2 as a triplet)", "note": "Its own record has doubts.", "ωB97M-V": 31.6, "PW6B95-D3(BJ)": 21.1, "PBE0-D3(BJ)": 24.8, "r²SCAN-D4": 27.5}, {"member": "MoCp2 + H2O → MoHCp2(OH) (Cp is cyclopentadienyl, C5H5) (MoCp2 as a triplet)", "note": "Its own record has doubts.", "ωB97M-V": 59.0, "PW6B95-D3(BJ)": 44.1, "PBE0-D3(BJ)": 50.2, "r²SCAN-D4": 28.3}, {"member": "MoCp2 + HBr → MoHCp2Br (Cp is cyclopentadienyl, C5H5) (MoCp2 as a triplet)", "note": "Its own record has doubts.", "ωB97M-V": -14.7, "PW6B95-D3(BJ)": -28.8, "PBE0-D3(BJ)": -35.9, "r²SCAN-D4": -48.1}, {"member": "MoCp2 + NH3 → MoH(NH2)Cp2 (Cp is cyclopentadienyl, C5H5) (MoCp2 as a triplet)", "note": "Its own record has doubts.", "ωB97M-V": 74.7, "PW6B95-D3(BJ)": 59.4, "PBE0-D3(BJ)": 62.5, "r²SCAN-D4": 46.6}, {"member": "MoCp2 + SiH2Cl2 → Mo(SiH2Cl)Cp2Cl (Cp is cyclopentadienyl, C5H5) (MoCp2 as a triplet)", "note": "Its own record has doubts.", "ωB97M-V": -2.1, "PW6B95-D3(BJ)": -18.7, "PBE0-D3(BJ)": -14.2, "r²SCAN-D4": -17.1}, {"member": "MoCp2 + SiH2Cl2 → MoH(SiHCl2)Cp2 (Cp is cyclopentadienyl, C5H5) (MoCp2 as a triplet)", "note": "Its own record has doubts.", "ωB97M-V": 9.2, "PW6B95-D3(BJ)": -9.3, "PBE0-D3(BJ)": -9.6, "r²SCAN-D4": -9.3}, {"member": "MoCp2 + SiH4 → MoH(SiH3)Cp2 (Cp is cyclopentadienyl, C5H5) (MoCp2 as a triplet)", "note": "Its own record has doubts.", "ωB97M-V": 35.3, "PW6B95-D3(BJ)": 24.8, "PBE0-D3(BJ)": 27.7, "r²SCAN-D4": 29.9}], "agreement": {"margin": 4.0, "all methods": {"on_each_member's_sign": {"agree": 7, "disagree": 1, "too_close_to_tell": 1}, "on_each_pair's_order": {"agree": 28, "disagree": 1, "too_close_to_tell": 7}}, "PW6B95-D3(BJ) against ωB97M-V": {"on_each_member's_sign": {"agree": 7, "disagree": 1, "too_close_to_tell": 1}, "on_each_pair's_order": {"agree": 33, "disagree": 0, "too_close_to_tell": 3}, "mean_difference": -14.2, "mean_absolute_difference_as_percent_of_the_mean_size": 37.1, "mean_absolute_difference_in_changes_between_members_as_percent_of_their_mean_size": 8.8}, "PBE0-D3(BJ) against ωB97M-V": {"on_each_member's_sign": {"agree": 7, "disagree": 1, "too_close_to_tell": 1}, "on_each_pair's_order": {"agree": 33, "disagree": 0, "too_close_to_tell": 3}, "mean_difference": -11.8, "mean_absolute_difference_as_percent_of_the_mean_size": 31.0, "mean_absolute_difference_in_changes_between_members_as_percent_of_their_mean_size": 15.2}, "r²SCAN-D4 against ωB97M-V": {"on_each_member's_sign": {"agree": 7, "disagree": 1, "too_close_to_tell": 1}, "on_each_pair's_order": {"agree": 28, "disagree": 1, "too_close_to_tell": 7}, "mean_difference": -20.0, "mean_absolute_difference_as_percent_of_the_mean_size": 52.4, "mean_absolute_difference_in_changes_between_members_as_percent_of_their_mean_size": 35.2}}}]}